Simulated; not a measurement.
{"series": "The slip by 1/6[1 1 -2] on (1 1 1) in fcc Al, by normal strain", "what_changes": "the normal strain", "about": "These values are gathered from the members' own records, and the series may have further members that aren't given here. A pair of members is compared in the methods that have both. The methods disagree on it if two put it in opposite orders, each by more than any stated margin, and it's otherwise too close to tell if one is within that margin. Signs are counted likewise. A percentage is null where the mean size is within the margin. Agreement between methods doesn't show that they're right.", "quantities": [{"quantity": "the highest energy on the straight path, in mJ/m²", "methods_and_checks": [{"for": ["−3% of normal strain", "+3% of normal strain"], "about": "r²SCAN relaxed a member in our DFT code, with plane waves and PAW, and any other functional is a single point on that structure, scaled to its own volume but for HSE06 and TASK. The strain lies along the normal, with the plane's lattice held. Every functional's energy is at r²SCAN's constant normal stress, and counts the work done against that, which is most of the strain's effect, so their agreement on it says little. The energy of slip hasn't been checked against measurements. The effect of strain or of carriers hasn't been checked against measurements."}, {"for": ["none"], "about": "r²SCAN relaxed a member in our DFT code, with plane waves and PAW, and any other functional is a single point on that structure, scaled to its own volume but for HSE06 and TASK. The energy of slip hasn't been checked against measurements."}], "members": [{"member": "−3% of normal strain", "r2SCAN": 266.0, "PBEsol": 220.0, "RPBE": 206.0, "LDA": 224.0}, {"member": "none", "r2SCAN": 218.0, "PBEsol": 170.0, "RPBE": 155.0, "LDA": 172.0}, {"member": "+3% of normal strain", "r2SCAN": 179.0, "PBEsol": 131.0, "RPBE": 116.0, "LDA": 132.0, "r2SCAN in VASP": 181.0}], "agreement": {"margin": 5.0, "all methods": {"on_each_member's_sign": {"agree": 3, "disagree": 0}, "on_each_pair's_order": {"agree": 3, "disagree": 0}}, "PBEsol against r2SCAN": {"on_each_member's_sign": {"agree": 3, "disagree": 0}, "on_each_pair's_order": {"agree": 3, "disagree": 0}, "mean_difference": -47.3, "mean_absolute_difference_as_percent_of_the_mean_size": 21.4, "mean_absolute_difference_in_changes_between_members_as_percent_of_their_mean_size": 2.3}, "RPBE against r2SCAN": {"on_each_member's_sign": {"agree": 3, "disagree": 0}, "on_each_pair's_order": {"agree": 3, "disagree": 0}, "mean_difference": -62.0, "mean_absolute_difference_as_percent_of_the_mean_size": 28.1, "mean_absolute_difference_in_changes_between_members_as_percent_of_their_mean_size": 3.4}, "LDA against r2SCAN": {"on_each_member's_sign": {"agree": 3, "disagree": 0}, "on_each_pair's_order": {"agree": 3, "disagree": 0}, "mean_difference": -45.0, "mean_absolute_difference_as_percent_of_the_mean_size": 20.4, "mean_absolute_difference_in_changes_between_members_as_percent_of_their_mean_size": 5.7}}}]}